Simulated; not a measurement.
{"series": "Adsorption of the compounds MCl5 on Si(111), with one CH₃ on each top Si atom", "what_changes": "the central atom M", "about": "These values are gathered from the members' own records, and the series may have further members that aren't given here. A pair of members is compared in the methods that have both. The methods disagree on it if two put it in opposite orders, each by more than any stated margin, and it's otherwise too close to tell if one is within that margin. Signs are counted likewise. A percentage is null where the mean size is within the margin. Agreement between methods doesn't show that they're right.", "quantities": [{"quantity": "adsorption energy, in eV", "methods_and_checks": ["Plane-wave PAW DFT, with one adsorbate in a periodic slab's cell. A learned potential proposed the poses, r²SCAN+rVV10 relaxed the best, and the other functionals took its lowest structure, which they relaxed again on metals and left as it was elsewhere, so another form may be lower in them. Each value is for the lowest structure found in which the adsorbate stays whole, counted from the clean slab and the free adsorbate, and is negative for binding. A member that reacted in every start, or in effect in its lowest structure, is missing. Reactions weren't searched for and no barrier was calculated, so a member with no remark on a lower product may be only metastable too. Members can also differ in their cell, as each one's coverage shows, and unlike surfaces in their slab's thickness and in how fully they're ended."], "members": [{"member": "MoCl5", "note": "0.9 per nm²; no bond to the surface; its class is unchecked against measurements; its own record has a doubt", "r²SCAN+rVV10": -0.87, "rev-vdW-DF2": -0.74, "RPBE-D3": -0.82, "HSE06-D3": -0.8}, {"member": "TaCl5", "note": "0.9 per nm²; no bond to the surface; its class is unchecked against measurements; its own record has a doubt", "r²SCAN+rVV10": -0.41, "rev-vdW-DF2": -0.35, "RPBE-D3": -0.39, "HSE06-D3": -0.49}, {"member": "WCl5", "note": "0.9 per nm²; no bond to the surface; its class is unchecked against measurements; its own record has a doubt", "r²SCAN+rVV10": -0.59, "rev-vdW-DF2": -0.54, "RPBE-D3": -0.6, "HSE06-D3": -0.55}], "agreement": {"margin": 0.05, "all methods": {"on_each_member's_sign": {"agree": 3, "disagree": 0}, "on_each_pair's_order": {"agree": 3, "disagree": 0}}, "rev-vdW-DF2 against r²SCAN+rVV10": {"on_each_member's_sign": {"agree": 3, "disagree": 0}, "on_each_pair's_order": {"agree": 3, "disagree": 0}, "mean_difference": 0.08, "mean_absolute_difference_as_percent_of_the_mean_size": 12.8, "mean_absolute_difference_in_changes_between_members_as_percent_of_their_mean_size": 17.4}, "RPBE-D3 against r²SCAN+rVV10": {"on_each_member's_sign": {"agree": 3, "disagree": 0}, "on_each_pair's_order": {"agree": 3, "disagree": 0}, "mean_difference": 0.02, "mean_absolute_difference_as_percent_of_the_mean_size": 4.3, "mean_absolute_difference_in_changes_between_members_as_percent_of_their_mean_size": 13.0}, "HSE06-D3 against r²SCAN+rVV10": {"on_each_member's_sign": {"agree": 3, "disagree": 0}, "on_each_pair's_order": {"agree": 3, "disagree": 0}, "mean_difference": 0.01, "mean_absolute_difference_as_percent_of_the_mean_size": 10.2, "mean_absolute_difference_in_changes_between_members_as_percent_of_their_mean_size": 32.6}}}]}